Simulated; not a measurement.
{"formula": "CaRuGa2", "space_group": "Pnma", "property": "Bader charges", "method": {"name": "r²SCAN, with Bader's analysis of the density", "program": "our DFT code", "known_error": "In our tests on over 100 crystals, our DFT code's and VASP's mean charges of an element differed by 0.01 e in the median, and by about 0.3 e at most, in perchlorates, where our DFT code's match a calculation with all the electrons."}, "notes": ["A Bader charge is not an oxidation state: in a salt it's usually smaller, and in an alloy it also counts how the atoms share the space.", "Our own script averages the atoms' charges, and gives any maximum of the density on a bond between two like atoms of a non-metal or metalloid to those atoms.", "Electrons between the atoms, as in an electride, count as an atom's unless the density has a maximum there."], "values": {"mean_charges_e": {"Ca": 1.35, "Ru": -1.1, "Ga": -0.13}, "mean_basin_volumes_Å3": {"Ca": 13.8, "Ru": 23.0, "Ga": 19.2}}, "structure": {"cell": {"a": 7.362, "b": 6.802, "c": 6.007}, "sites": [["Ca", "4c", 0.0352, 0.25, 0.108], ["Ru", "4c", 0.3589, 0.25, 0.8421], ["Ga", "8d", 0.1549, 0.0524, 0.5884]], "relaxed_in": "r²SCAN", "starting_structure": "a guess, made by putting other elements into another crystal's structure, and relaxing or resizing it with learned potentials"}, "ground_state": {"method": "r²SCAN", "program": "our DFT code", "energy_above_hull_meV_per_atom": 0, "magnetic_order": "none"}, "run_times": {"this_property": ["Our DFT code, r²SCAN single point with Bader charges (16 atoms, 300 k-points): 18 s on 16 vCPUs (AMD EPYC)."]}}